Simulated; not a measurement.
{"series": "Competing phases: perovskite BaTiO₃ with 1 Na for Ba and 1 M for Ti in 8 formula units, with its cations in a quasi-random order, stress-free", "what_changes": "M", "about": "These values are gathered from the members' own records, and the series may have further members that aren't given here. A pair of members is compared in the methods that have both. The methods disagree on it if two put it in opposite orders, each by more than any stated margin, and it's otherwise too close to tell if one is within that margin. Signs are counted likewise. A percentage is null where the mean size is within the margin. Agreement between methods doesn't show that they're right.", "quantities": [{"quantity": "its energy over the compounds into which it could split, in meV per formula unit", "methods_and_checks": ["DFT in VASP at 0 K, in small ordered cells, from structures that the learned potential PET-MAD proposed. Each functional has its own relaxations, but for HSE06, which is on the r²SCAN+rVV10 structures. For such cells it has no check against measurements. A doped cell is one arrangement in one shape of cell, either of which can decide the sign of a change."], "members": [{"member": "Nb", "r²SCAN+rVV10": 46.9, "PBEsol": 29.4, "LDA": 37.8, "HSE06": 34.7}, {"member": "Ta", "r²SCAN+rVV10": 56.0, "PBEsol": 37.6, "LDA": 48.3, "HSE06": 39.7}], "agreement": {"margin": 1.5, "all methods": {"on_each_member's_sign": {"agree": 2, "disagree": 0}, "on_each_pair's_order": {"agree": 1, "disagree": 0}}, "PBEsol against r²SCAN+rVV10": {"on_each_member's_sign": {"agree": 2, "disagree": 0}, "on_each_pair's_order": {"agree": 1, "disagree": 0}, "mean_difference": -17.9, "mean_absolute_difference_as_percent_of_the_mean_size": 34.9, "mean_absolute_difference_in_changes_between_members_as_percent_of_their_mean_size": 9.9}, "LDA against r²SCAN+rVV10": {"on_each_member's_sign": {"agree": 2, "disagree": 0}, "on_each_pair's_order": {"agree": 1, "disagree": 0}, "mean_difference": -8.4, "mean_absolute_difference_as_percent_of_the_mean_size": 16.3, "mean_absolute_difference_in_changes_between_members_as_percent_of_their_mean_size": 15.4}, "HSE06 against r²SCAN+rVV10": {"on_each_member's_sign": {"agree": 2, "disagree": 0}, "on_each_pair's_order": {"agree": 1, "disagree": 0}, "mean_difference": -14.2, "mean_absolute_difference_as_percent_of_the_mean_size": 27.7, "mean_absolute_difference_in_changes_between_members_as_percent_of_their_mean_size": 45.1}}}]}